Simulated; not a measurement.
{"material": "I4/mmm Ca₂ZnN₂(001) on I4₁/amd TiO₂(112)", "family": "junctions of semiconductors and insulators", "design": {"substrate": "TiO2 I4_1/amd", "film": "Ca2ZnN2", "fit": 1}, "method": "One abrupt interface between two stoichiometric slabs in vacuum, at 0 K, with the film strained to the substrate. Indices are on the axes of each space group's standard setting. Each crystal was relaxed beforehand in r²SCAN+rVV10 in VASP. The learned potential PET-MAD ranked its faces and endings, and with D3 chose the arrangement, and but for magnetic metals and some other magnets set the film's thinning and inner displacements and each slab's far face, which DFT holds as they are. r²SCAN+rVV10 in our DFT code (PAW, 480 eV, dipole correction) relaxed up to 6 Å on each side of the interface, and the same atoms of each slab alone, for up to three pairs of endings. The values are those of the pair with the highest work of separation less the cost of its two cuts, which is the potential's less what the bare slabs gain in DFT. Band edges are those of the unstrained bulk crystals in HSE06, plus any spin–orbit shift from r²SCAN in VASP, lined up by the atoms' potentials in each slab's middle, and followed to the interface along any field there.", "check_against_measurements": {"summary": "The valence offsets were compared with published measurements on 103 pairs, whatever face was measured, and the conduction offsets on 40, many of them derived from measured gaps. They were 0.91 and 0.93 eV off (root mean square). Half of the valence offsets were within 0.38 eV, but 19 missed by over 1 eV, and the worst by 3.9 eV. Sorted afterwards, those with a face that is said to be made neutral by a partly filled plane, or with a warning of a field, did no better than predicting no change, and those with a gap of over 6 eV were about 1.2 eV off. The work and the dipole are unchecked. About a fifth of the library was added after this comparison: most of its magnets, ordered alloys and semimetals, every crystal of over 24 atoms, and those with Pr, Nd or a noble gas.", "properties": {"valence offset": {"bar": "missed, with a mean error in a change of 0.92 eV, against a bar of 0.35 and 1.76 for predicting no change", "least_change_taken_as_resolved": "0.95 eV"}, "conduction offset": {"bar": "missed, with a mean error in a change of 0.70 eV, against a bar of 0.35 and 1.42 for predicting no change", "least_change_taken_as_resolved": "0.95 eV"}}}, "known_limit": "Our DFT code often warns that a k-mesh, which is shifted off Γ, lacks the crystal's symmetry. For 107 bulk crystals with that warning, the HSE06 gaps were within 0.1 eV of VASP's. Its effect on the slabs is untested.", "warnings": ["Nothing tests how far the two crystals would react in time, or whether this interface could be grown. Other faces, endings or oxygen contents can give very different values."], "caution": "Some of these results are doubtful; see the notes after them.", "substrate": {"formula": "TiO2", "space_group": "I4_1/amd", "lattice_lengths_A": [3.785, 3.785, 9.516], "face": "(112)", "cells_in_the_ending": 1, "outer_planes_before_relaxing": "O₂, Ti₂ at 1.0 Å, O₂ at 1.9 Å, O₂ at 2.3 Å", "on_the_relaxed_bare_face": "each element's outermost atom lies at a depth of 0.0 Å for O and 1.0 Å for Ti", "hse06_gap_eV": 3.59, "r2scan_rvv10_gap_without_spin_orbit_coupling_eV": 2.48, "spin_orbit_coupling_included": false, "bare_ionisation_energy_eV": 8.77, "bare_electron_affinity_eV": 5.17}, "film": {"formula": "Ca2ZnN2", "space_group": "I4/mmm", "lattice_lengths_A": [3.563, 3.563, 12.53], "face": "(001)", "cells_in_the_ending": 1, "outer_planes_before_relaxing": "CaN, Zn at 2.0 Å", "on_the_relaxed_bare_face": "each element's outermost atom lies at a depth of 0.0 Å for Ca, 0.3 Å for N and 2.1 Å for Zn", "note": "The lattice lengths are the unstrained crystal's, and the bare levels the strained film's.", "hse06_gap_eV": 1.6, "r2scan_rvv10_gap_without_spin_orbit_coupling_eV": 0.94, "spin_orbit_coupling_included": true, "bare_ionisation_energy_eV": 2.02, "bare_electron_affinity_eV": 0.42}, "fit": "5 cells of Ca₂ZnN₂(001) on 2 of TiO₂(112), with [120] along [3-1-1], in 58.5 Å² and 196 atoms; the film is strained by −3.1% and −5.0% in the plane and +1.6% along its normal", "values": {"valence_offset_eV": 3.17, "conduction_offset_eV": 1.18, "work_of_separation_J_per_m2": 0.93, "shortest_distance_across_A": 2.42, "interface_dipole_eV": -3.58, "alignment": "staggered (type II), with the lower conduction edge in TiO₂ and the higher valence edge in Ca₂ZnN₂"}, "standard_errors": {"valence_offset_eV": 0.2, "conduction_offset_eV": 0.2, "interface_dipole_eV": 0.2}, "definitions": {"valence_offset_eV": "The film's valence edge less the substrate's.", "conduction_offset_eV": "The film's conduction edge less the substrate's.", "work_of_separation_J_per_m2": "The energy to part the interface into two relaxed slabs, with the film still strained.", "shortest_distance_across_A": "The shortest distance between an atom of the substrate and one of the film.", "interface_dipole_eV": "How far joining raises the film's levels against the substrate's, from where a common vacuum level puts them.", "standard_errors": "Rough allowances for tied endings, a field in a slab, charge in r²SCAN's bands or a semimetal's gap on the k-mesh. They aren't statistical, and leave out the method's own error."}, "search": ["the learned potential PET-MAD, with D3's dispersion, relaxed 32 placings, and has a work of separation of 0.91 J/m² for this one", "TiO₂ ends, before relaxing and in one cell of its face, in O₂, Ti₂ at 1.0 Å, O₂ at 1.9 Å, O₂ at 2.3 Å", "Ca₂ZnN₂ ends, before relaxing and in one cell of its face, in CaN, Zn at 2.0 Å"], "other_endings": [], "bonding": "shortest distance across 2.42 Å (Ca–O, the film's atom first); contacts within 1.17 times their covalent radii and 0.7 Å of both atoms' shortest: Ca–O 6.8 per nm² at 2.42–2.54 Å", "structure": {"cell_A": [[5.353, 5.459, 0.0], [-5.353, 5.459, 0.0], [0.0, 0.0, 57.6]], "symbols": "O O Ti Ti O O O O Ti Ti O O O O Ti Ti O O O O Ti Ti O O O O Ti Ti O O O O Ti Ti O O O O Ti Ti O O O O Ti Ti O O O O Ti Ti O O O O Ti Ti O O O O Ti Ti O O O O Ti Ti O O O O Ti Ti O O O O Ti Ti O O O O Ti Ti O O O O Ti Ti O O Ca N Zn N Ca Ca N Zn N Ca Ca N Zn N Ca Ca N Zn N Ca Ca N Zn N Ca Ca N Zn N Ca Ca N Zn N Ca Ca N Zn N Ca Ca N Zn N Ca Ca N Zn N Ca Ca N Zn N Ca Ca N Zn N Ca Ca N Zn N Ca Ca N Zn N Ca Ca N Zn N Ca Ca N Zn N Ca Ca N Zn N Ca Ca N Zn N Ca Ca N Zn N Ca Ca N Zn N Ca", "substrate_atoms": 96, "positions_from_the_learned_potential_A": [[4.09, 4.95, 6.85], [-0.08, 7.68, 6.85], [-1.13, 6.46, 7.83], [-0.22, 9.19, 7.83], [0.07, 0.15, 8.83], [-1.41, 8.34, 8.83], [1.33, 3.52, 9.09], [-2.67, 6.24, 9.09], [1.42, 5.18, 10.11], [-2.76, 7.91, 10.12], [2.69, 4.19, 11.08], [1.33, 1.46, 11.08], [-1.36, 7.58, 11.47], [0.02, 10.31, 11.46], [-1.34, 9.29, 12.43], [-0.0, 6.56, 12.43], [0.0, 8.29, 13.4], [-1.34, 5.56, 13.4], [-4.01, 6.25, 13.79], [2.68, 3.52, 13.79], [1.34, 2.52, 14.76], [2.68, 5.25, 14.76], [-2.68, 6.98, 15.73], [1.34, 4.25, 15.73], [4.01, 4.94, 16.12], [0.0, 7.67, 16.12], [-1.34, 6.67, 17.09], [0.0, 9.4, 17.09], [0.0, 5.67, 18.07], [-1.34, 8.4, 18.07], [1.34, 3.62, 18.45], [-2.68, 6.35, 18.45], [1.34, 5.35, 19.43], [-2.68, 8.08, 19.43], [2.72, 4.35, 20.42], [1.3, 1.6, 20.43], [-1.38, 7.71, 20.84], [0.03, 10.41, 20.84], [-1.28, 9.47, 21.76], [-0.07, 6.73, 21.71], [-0.05, 8.35, 22.89], [-1.27, 5.6, 22.81], [-4.06, 6.25, 23.08], [2.67, 3.57, 23.02], [1.53, 2.66, 23.99], [2.4, 5.4, 24.01], [-2.64, 6.97, 25.02], [1.3, 4.14, 25.05], [-1.26, 4.95, 6.85], [-0.08, 2.22, 6.85], [4.23, 6.46, 7.83], [-0.22, 3.73, 7.83], [0.07, 5.61, 8.83], [-1.41, 2.88, 8.83], [1.33, 8.97, 9.09], [2.68, 6.24, 9.09], [-3.93, 5.18, 10.11], [2.59, 7.91, 10.12], [-2.67, 4.19, 11.08], [1.33, 6.92, 11.08], [-1.36, 2.12, 11.47], [0.02, 4.85, 11.46], [-1.34, 3.83, 12.43], [-0.0, 1.1, 12.43], [-0.0, 2.83, 13.4], [4.01, 5.56, 13.4], [1.34, 6.25, 13.79], [-2.68, 3.52, 13.79], [1.34, 7.98, 14.76], [-2.68, 5.25, 14.76], [2.68, 6.98, 15.73], [-4.01, 4.25, 15.73], [-1.34, 4.94, 16.12], [-0.0, 2.21, 16.12], [4.01, 6.67, 17.09], [0.0, 3.94, 17.09], [-0.0, 0.21, 18.07], [-1.34, 2.94, 18.07], [1.34, 9.08, 18.45], [2.68, 6.35, 18.45], [-4.01, 5.35, 19.43], [2.68, 8.08, 19.43], [-2.62, 4.34, 20.41], [1.28, 7.09, 20.4], [-1.37, 2.2, 20.81], [0.03, 4.97, 20.8], [-1.26, 3.97, 21.71], [-0.07, 1.25, 21.75], [-0.03, 2.87, 22.81], [4.02, 5.62, 22.9], [1.34, 6.29, 22.95], [-2.65, 3.53, 22.98], [1.52, 8.19, 24.01], [-2.78, 5.45, 23.99], [2.36, 6.87, 25.14], [-3.7, 4.23, 25.12], [-3.95, 6.84, 50.75], [-2.88, 4.65, 50.45], [-2.88, 4.65, 48.63], [-2.88, 4.65, 46.81], [-3.95, 6.83, 46.58], [-2.88, 4.65, 44.37], [-1.81, 2.47, 44.13], [-3.95, 6.83, 42.3], [-3.95, 6.83, 40.48], [-2.88, 4.65, 40.24], [-3.95, 6.83, 38.0], [-2.88, 4.65, 37.76], [-2.88, 4.65, 35.94], [-2.88, 4.65, 34.11], [-3.95, 6.83, 33.87], [-2.88, 4.65, 31.64], [-1.81, 2.46, 31.48], [-3.96, 6.86, 29.64], [1.35, 1.39, 27.85], [-2.95, 4.63, 27.41], [-0.74, 5.75, 50.75], [0.33, 3.56, 50.45], [0.33, 3.56, 48.63], [0.33, 3.56, 46.81], [-0.74, 5.74, 46.58], [0.34, 3.56, 44.37], [-3.95, 6.83, 44.13], [-0.74, 5.74, 42.3], [-0.73, 5.74, 40.48], [0.34, 3.56, 40.24], [-0.74, 5.74, 38.0], [0.34, 3.56, 37.76], [0.34, 3.56, 35.94], [0.34, 3.56, 34.11], [-0.74, 5.74, 33.87], [0.33, 3.56, 31.64], [-3.95, 6.84, 31.47], [-0.75, 5.75, 29.59], [-0.76, 5.75, 27.78], [0.35, 3.64, 27.37], [0.33, 9.02, 50.75], [1.4, 6.84, 50.45], [1.41, 6.84, 48.63], [1.41, 6.83, 46.81], [0.33, 9.02, 46.58], [1.41, 6.83, 44.37], [2.48, 4.65, 44.13], [0.34, 9.02, 42.3], [0.34, 9.02, 40.48], [1.41, 6.83, 40.24], [0.34, 9.02, 38.0], [1.41, 6.83, 37.76], [1.41, 6.83, 35.94], [1.41, 6.83, 34.11], [0.34, 9.02, 33.87], [1.4, 6.83, 31.64], [2.48, 4.65, 31.48], [0.3, 8.99, 29.64], [0.27, 8.99, 27.84], [1.44, 6.84, 27.42], [-1.81, 2.47, 50.75], [4.62, 5.75, 50.45], [4.62, 5.74, 48.63], [4.62, 5.74, 46.81], [-1.81, 2.47, 46.58], [4.62, 5.74, 44.37], [0.34, 9.02, 44.13], [-1.81, 2.47, 42.3], [-1.81, 2.47, 40.48], [4.62, 5.74, 40.24], [-1.81, 2.47, 38.0], [4.62, 5.74, 37.76], [4.62, 5.74, 35.94], [4.62, 5.74, 34.11], [-1.81, 2.47, 33.87], [4.62, 5.74, 31.65], [0.34, 9.02, 31.46], [-1.79, 2.49, 29.66], [-1.79, 2.51, 27.87], [4.6, 5.77, 27.47], [2.48, 4.65, 50.75], [-1.81, 7.93, 50.45], [-1.81, 7.93, 48.63], [-1.81, 7.92, 46.81], [2.47, 4.65, 46.58], [-1.81, 7.93, 44.37], [-0.73, 5.74, 44.13], [2.48, 4.65, 42.3], [2.48, 4.65, 40.48], [-1.81, 7.93, 40.24], [2.48, 4.65, 38.0], [-1.81, 7.93, 37.76], [-1.81, 7.93, 35.94], [-1.81, 7.93, 34.11], [2.48, 4.65, 33.87], [-1.81, 7.92, 31.64], [-0.74, 5.74, 31.42], [2.49, 4.64, 29.66], [2.5, 4.66, 27.86], [-1.86, 7.86, 27.29]], "relaxed_positions_A": [[4.09, 4.95, 6.85], [-0.08, 7.68, 6.85], [-1.13, 6.46, 7.83], [-0.22, 9.19, 7.83], [0.07, 0.15, 8.83], [-1.41, 8.34, 8.83], [1.33, 3.52, 9.09], [-2.67, 6.24, 9.09], [1.42, 5.18, 10.11], [-2.76, 7.91, 10.12], [2.69, 4.19, 11.08], [1.33, 1.46, 11.08], [-1.36, 7.58, 11.47], [0.02, 10.31, 11.46], [-1.34, 9.29, 12.43], [0.0, 6.56, 12.43], [0.0, 8.29, 13.4], [-1.34, 5.56, 13.4], [-4.01, 6.25, 13.79], [2.68, 3.52, 13.79], [1.34, 2.52, 14.76], [2.68, 5.25, 14.76], [-2.68, 6.98, 15.73], [1.34, 4.25, 15.73], [4.01, 4.94, 16.12], [0.0, 7.67, 16.12], [-1.34, 6.67, 17.09], [0.0, 9.4, 17.09], [0.0, 5.67, 18.07], [-1.34, 8.4, 18.07], [1.34, 3.62, 18.45], [-2.68, 6.35, 18.45], [1.34, 5.35, 19.43], [-2.68, 8.08, 19.43], [2.7, 4.35, 20.42], [1.32, 1.6, 20.43], [-1.37, 7.73, 20.83], [0.03, 10.43, 20.83], [-1.29, 9.48, 21.75], [-0.05, 6.75, 21.71], [-0.02, 8.38, 22.88], [-1.29, 5.62, 22.81], [-4.06, 6.25, 23.09], [2.69, 3.56, 23.06], [1.52, 2.65, 23.99], [2.41, 5.39, 24.01], [-2.63, 6.95, 25.03], [1.3, 4.11, 25.06], [-1.26, 4.95, 6.85], [-0.08, 2.22, 6.85], [4.23, 6.46, 7.83], [-0.22, 3.73, 7.83], [0.07, 5.61, 8.83], [-1.41, 2.88, 8.83], [1.33, 8.97, 9.09], [2.68, 6.24, 9.09], [-3.93, 5.18, 10.11], [2.59, 7.91, 10.12], [-2.67, 4.19, 11.08], [1.33, 6.92, 11.08], [-1.36, 2.12, 11.47], [0.02, 4.85, 11.46], [-1.34, 3.83, 12.43], [0.0, 1.1, 12.43], [0.0, 2.83, 13.4], [4.01, 5.56, 13.4], [1.34, 6.25, 13.79], [-2.68, 3.52, 13.79], [1.34, 7.98, 14.76], [-2.68, 5.25, 14.76], [2.68, 6.98, 15.73], [-4.01, 4.25, 15.73], [-1.34, 4.94, 16.12], [0.0, 2.21, 16.12], [4.01, 6.67, 17.09], [0.0, 3.94, 17.09], [0.0, 0.21, 18.07], [-1.34, 2.94, 18.07], [1.34, 9.08, 18.45], [2.68, 6.35, 18.45], [-4.01, 5.35, 19.43], [2.68, 8.08, 19.43], [-2.64, 4.34, 20.41], [1.3, 7.09, 20.4], [-1.36, 2.23, 20.8], [0.03, 4.99, 20.8], [-1.27, 3.98, 21.7], [-0.06, 1.26, 21.74], [-0.0, 2.89, 22.8], [4.0, 5.64, 22.88], [1.33, 6.29, 22.99], [-2.63, 3.52, 23.01], [1.53, 8.18, 24.01], [-2.77, 5.44, 23.99], [2.39, 6.85, 25.15], [-3.71, 4.21, 25.13], [-3.96, 6.84, 50.79], [-2.89, 4.65, 50.49], [-2.89, 4.65, 48.66], [-2.89, 4.65, 46.84], [-3.97, 6.83, 46.61], [-2.89, 4.65, 44.4], [-1.82, 2.47, 44.16], [-3.96, 6.83, 42.34], [-3.96, 6.83, 40.51], [-2.89, 4.65, 40.27], [-3.96, 6.83, 38.03], [-2.89, 4.65, 37.8], [-2.89, 4.65, 35.97], [-2.89, 4.65, 34.14], [-3.96, 6.83, 33.9], [-2.9, 4.65, 31.66], [-1.82, 2.47, 31.48], [-3.99, 6.86, 29.64], [1.34, 1.38, 27.84], [-2.97, 4.62, 27.39], [-0.75, 5.75, 50.79], [0.32, 3.56, 50.49], [0.32, 3.56, 48.66], [0.32, 3.56, 46.84], [-0.75, 5.74, 46.61], [0.32, 3.56, 44.4], [-3.96, 6.83, 44.16], [-0.75, 5.74, 42.34], [-0.75, 5.74, 40.51], [0.32, 3.56, 40.27], [-0.75, 5.74, 38.03], [0.32, 3.56, 37.8], [0.32, 3.56, 35.97], [0.32, 3.56, 34.14], [-0.75, 5.74, 33.9], [0.32, 3.57, 31.68], [-3.96, 6.84, 31.47], [-0.76, 5.75, 29.58], [-0.76, 5.74, 27.76], [0.35, 3.63, 27.35], [0.32, 9.02, 50.79], [1.39, 6.84, 50.49], [1.39, 6.84, 48.66], [1.39, 6.83, 46.84], [0.32, 9.02, 46.61], [1.39, 6.83, 44.4], [2.46, 4.65, 44.16], [0.32, 9.02, 42.34], [0.32, 9.02, 40.51], [1.39, 6.83, 40.27], [0.32, 9.02, 38.03], [1.39, 6.83, 37.8], [1.39, 6.83, 35.97], [1.39, 6.83, 34.14], [0.32, 9.02, 33.9], [1.39, 6.83, 31.67], [2.46, 4.65, 31.48], [0.27, 8.98, 29.62], [0.26, 8.98, 27.82], [1.44, 6.83, 27.39], [-1.82, 2.47, 50.79], [4.6, 5.75, 50.49], [4.6, 5.74, 48.66], [4.6, 5.74, 46.84], [-1.83, 2.47, 46.61], [4.6, 5.74, 44.4], [0.32, 9.02, 44.16], [-1.82, 2.47, 42.34], [-1.82, 2.47, 40.51], [4.6, 5.74, 40.27], [-1.82, 2.47, 38.03], [4.6, 5.74, 37.8], [4.6, 5.74, 35.97], [4.6, 5.74, 34.14], [-1.82, 2.47, 33.9], [4.6, 5.74, 31.68], [0.32, 9.02, 31.45], [-1.8, 2.49, 29.65], [-1.8, 2.5, 27.86], [4.59, 5.76, 27.45], [2.46, 4.65, 50.79], [-1.82, 7.93, 50.49], [-1.82, 7.93, 48.66], [-1.82, 7.92, 46.84], [2.46, 4.65, 46.61], [-1.82, 7.93, 44.4], [-0.75, 5.74, 44.16], [2.46, 4.65, 42.34], [2.46, 4.65, 40.51], [-1.82, 7.93, 40.27], [2.46, 4.65, 38.03], [-1.82, 7.93, 37.8], [-1.82, 7.93, 35.97], [-1.82, 7.93, 34.14], [2.46, 4.65, 33.9], [-1.82, 7.92, 31.68], [-0.75, 5.74, 31.42], [2.49, 4.63, 29.65], [2.49, 4.66, 27.86], [-1.88, 7.85, 27.28]], "largest_force_eV_per_A": 0.01}, "notes_on_the_results": {"warnings": ["The slab of TiO₂ carries a field, by which its levels are put 0.27 eV lower at the interface than in its middle. The values are less sure for that.", "In the slab of Ca₂ZnN₂, the elements' potentials have shifted from the bulk's by amounts that differ by 0.49 eV, and their mean places its edges.", "Alone, the slab of Ca₂ZnN₂ has states deep in its gap, as a face that isn't fully reconstructed does. Its bare levels, the dipole and the work may therefore be far from a real surface's, and so may the line-up where the crystals hardly bond.", "In r²SCAN's narrower gaps the two crystals' bands overlap, so charge that passes between them may make the offsets too small."]}, "run_times": ["structure search with the learned potential PET-MAD and D3 (196 atoms): 374 s on 16 vCPUs (AMD EPYC).", "r²SCAN+rVV10 potentials and edges of a bulk crystal in our DFT code, 2 runs (5 to 6 atoms): 7 s each on 16 vCPUs (Intel Xeon).", "HSE06 band edges of a bulk crystal in our DFT code, 2 runs (5 to 6 atoms): 6 to 8 s each on 16 vCPUs (AMD EPYC).", "r²SCAN+rVV10 relaxation of a slab in our DFT code, 3 runs (96 to 196 atoms): 50 to 369 s each on 16 vCPUs (AMD EPYC).", "r²SCAN+rVV10 single point of a slab in our DFT code, 3 runs (96 to 196 atoms): 54 to 483 s each on 16 vCPUs (AMD EPYC)."]}